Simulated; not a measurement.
{"formula": "K4RhO4", "space_group": "C2/m", "property": "magnetic ordering temperature, exchange couplings and magnons", "method": {"name": "r²SCAN fit to collinear orders' energies, with a classical Monte Carlo", "program": "The DFT code and UppASD 6.0.2", "known_error": "On insulators in our tests, it came within a quarter of the measured ordering temperature for 8 of 17, and was mostly too high."}, "notes": ["The couplings are from the energies of collinear orders, with the relaxed crystal held. 20 runs were made, in cells of up to 36 atoms. The k-meshes have 12 to 32 points.", "The Curie–Weiss temperature is much rougher than an ordering temperature, and can have the wrong sign where couplings compete.", "A coupling's neighbours are the number of such pairs that an atom of its first site has, on average.", "With the same couplings, quantum spins S would have mean-field and Curie–Weiss temperatures (S + 1)/S times as large as these classical ones.", "The remaining notes are on the crystal's structure and ground state.", "r²SCAN can choose the wrong magnetic order, or give one to a crystal that really has none."], "caution": "Some of these results are doubtful; see the notes after them.", "values": {"neel_temperature_K": 1.2, "mean_field_temperature_K": 4.5, "curie_weiss_temperature_K": -3.4, "model_keeps_the_order": true, "magnon_bandwidth_meV": 1.0, "fastest_magnon_speed_km_per_s": 0.7, "mean_spins_with_what_they_induce_μB": {"Rh": 3.0}, "chief_couplings": [{"pair": "Rh–Rh", "distance_Å": 5.51, "neighbours": 4, "spins": "half opposed", "J_meV": -0.05}, {"pair": "Rh–Rh", "distance_Å": 6.09, "neighbours": 2, "spins": "parallel", "J_meV": 0.01}, {"pair": "Rh–Rh", "distance_Å": 6.31, "neighbours": 2, "spins": "opposed", "J_meV": -0.55}, {"pair": "Rh–Rh", "distance_Å": 7.31, "neighbours": 4, "spins": "half opposed", "J_meV": 0.11}, {"pair": "Rh–Rh", "distance_Å": 8.77, "neighbours": 4, "spins": "opposed", "J_meV": -0.01}]}, "structure": {"cell": {"a": 9.029, "b": 6.308, "c": 6.09, "beta": 104.77}, "sites": [["K", "4i", 0.1904, 0, 0.5864], ["K", "4i", 0.3774, 0, 0.1388], ["Rh", "2a", 0, 0, 0], ["O", "8j", 0.108, 0.2134, 0.2008]], "relaxed_in": "r²SCAN", "starting_structure": "a guess, made by putting other elements into another crystal's structure, and relaxing or resizing it with learned potentials"}, "ground_state": {"method": "r²SCAN", "program": "dft", "energy_above_hull_meV_per_atom": 0, "magnetic_order": "antiferromagnetic"}, "notes_on_the_results": {"notes": ["They are fitted to E = −Σ J e·e over pairs of unit vectors, so a positive J favours parallel spins. There are 7 couplings, out to 9.0 Å, which take in those of longer bonds. Of the couplings, 2 are too small to tell from none, and taken as none. The fit misses the energies by 0.01 meV per spin, where those energies span 1.4 meV per spin.", "All of one atom's couplings add up to: Rh +1.17 meV. In such a sum each counts as positive where it favours this order. In the model, parallel spins lie 1.0 meV per spin above this order, with the structure held.", "Cooled in UppASD, the model ends in a spiral or canted state, under 0.01 meV per spin below this order. That gain is only 0.3% of the cooled state's energy. In that state the Rh–Rh pairs at 7.31 Å that are opposed in this order have a mean cosine of −0.56, and the Rh–Rh pairs at 7.31 Å that are parallel in this order have a mean cosine of +0.64. That is so near to this order that it counts as the same.", "In one direction its order has next to no stiffness, since its layers or chains are hardly coupled or since couplings cancel, and a lone layer or chain of such spins never quite orders. So the Monte Carlo's figure is only an estimate: the temperature at which the order spreads across the finite sample that was simulated, or across one of its layers. Whether and where the real crystal orders would depend on its anisotropy and on quantum fluctuations, which are left out.", "The magnons are from linear spin-wave theory without anisotropy. The long waves' speed in the slowest direction couldn't be settled.", "The remaining notes are on the crystal's structure and ground state.", "Without a U, the gap in r²SCAN of a compound with moments on an open d shell can be several times too narrow.", "The ground state leaves out spin–orbit coupling, which is strong on Rh, and can change or remove the moments, and with them the order and any gap."]}, "run_times": {"this_property": ["r²SCAN single point, 8 runs (18 atoms, spin-polarised): from 17 s (24 k-points) to 67 s (30 k-points) on 4 vCPUs (Intel Xeon), summing to 5.2 min.", "r²SCAN single point, 12 runs (spin-polarised): from 8 s (36 atoms, 12 k-points) to 31 s (36 atoms, 15 k-points) on 16 vCPUs (Intel Xeon), summing to 3.0 min.", "UppASD, classical Heisenberg Monte Carlo temperature scan with the model's ground state and spin waves (2 spins and 16 couplings per cell, supercells of some thousands of spins): 3.9 min on 16 vCPUs (AMD EPYC).", "Together these used 2.2 vCPU-hours."]}}